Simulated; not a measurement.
{"material": "amorphous Ge₁₄As₁₀Se₇₆", "family": "chalcogenide glasses", "design": {"Ge": 14, "As": 10, "Sb": 0, "Si": 0, "Ga": 0, "chalcogens": {"Se": 100}}, "nominal_atomic_percent": {"Ge": 14, "As": 10, "Se": 76.0}, "method": "One small cell of this glass, which a learned potential quenched from the melt. r²SCAN-D3 in the DFT code relaxed the atoms without spin, in a cell whose volume the potential had set, and HSE06 was run on the result. A gap lies between a cell's highest filled and lowest empty levels at Γ. The gap without tail states leaves about four orbitals per hundred atoms out of each band. The formation energy is from the elements' crystals, with no correction. The quench is many orders of magnitude faster than any real melt's, and the glass has no hydrogen or pores, so a deposited film may be denser or lighter. This composition may crystallise or unmix when it is really melted. In tests r²SCAN-D3 lowered the potential's resting cells by 20 to 75 meV/atom, so the potential's structures are approximate.", "check_against_measurements": "None of these values has been checked against measurements.", "atoms_in_the_cell": {"As": 8, "Ge": 11, "Se": 60}, "shows_crystalline_order": false, "formation_energy_ev_per_atom": -0.062, "r2scan_gap_ev": 0.966, "r2scan_gap_without_tail_states_ev": 1.764, "hse06_gap_ev": 1.323, "hse06_gap_without_tail_states_ev": 2.357, "relaxation": {"converged": true, "steps": 29, "energy_change_ev": -3.19, "largest_force_left_ev_per_angstrom": 0.059}, "structure_from_the_learned_potential": {"cubic_cell_side_angstrom": 13.586, "positions_angstrom": {"As": [[2.461, 9.739, 11.665], [13.481, 1.712, 2.608], [6.157, 4.372, 11.521], [11.542, 10.427, 5.897], [9.61, 9.934, 2.697], [9.114, 4.196, 13.446], [7.778, 5.803, 3.381], [5.843, 9.604, 6.489]], "Ge": [[9.694, 7.624, 5.518], [6.113, 12.058, 6.261], [3.357, 7.553, 7.443], [2.888, 0.305, 1.553], [12.061, 3.023, 5.435], [11.579, 5.401, 11.848], [3.349, 5.467, 9.683], [11.812, 13.125, 11.382], [2.965, 10.352, 1.213], [5.061, 1.243, 4.439], [3.833, 8.013, 3.755]], "Se": [[3.902, 8.73, 13.38], [7.762, 2.926, 8.598], [13.446, 12.862, 7.572], [9.693, 0.062, 10.434], [13.307, 1.249, 10.725], [1.676, 0.116, 11.465], [0.198, 4.458, 11.835], [3.916, 5.342, 11.982], [8.76, 9.332, 12.96], [11.093, 4.61, 3.922], [7.436, 9.137, 1.28], [7.344, 10.638, 9.28], [5.44, 3.174, 5.83], [5.175, 6.402, 8.462], [11.174, 12.427, 7.223], [9.956, 3.814, 11.192], [10.44, 7.736, 3.253], [2.434, 1.568, 13.128], [5.813, 9.304, 4.096], [0.863, 13.085, 2.476], [11.698, 13.079, 0.203], [10.716, 9.937, 0.52], [4.01, 11.489, 11.003], [8.982, 3.689, 3.43], [2.081, 9.535, 3.253], [1.124, 10.821, 13.38], [4.468, 6.576, 1.934], [11.603, 11.281, 3.662], [5.643, 2.166, 7.947], [8.385, 13.489, 12.383], [2.749, 3.275, 8.9], [0.501, 3.577, 8.227], [11.496, 6.849, 6.896], [3.539, 9.895, 7.185], [7.124, 0.684, 3.387], [6.339, 0.791, 11.63], [6.61, 12.762, 8.499], [11.104, 2.867, 7.589], [12.356, 10.908, 10.617], [11.613, 7.371, 10.508], [3.594, 2.17, 2.828], [0.702, 3.73, 5.882], [10.859, 5.79, 0.469], [11.956, 1.763, 0.679], [10.176, 6.609, 8.811], [11.958, 0.956, 4.309], [9.045, 1.965, 6.888], [4.505, 12.171, 1.42], [7.391, 5.84, 12.964], [2.939, 6.499, 5.359], [7.823, 6.197, 5.754], [1.681, 7.048, 9.05], [5.532, 4.89, 3.263], [7.911, 12.53, 4.756], [1.277, 6.275, 12.69], [5.952, 10.099, 11.093], [9.213, 9.829, 6.215], [6.026, 2.558, 13.13], [4.059, 12.99, 5.534], [0.564, 11.239, 9.161]]}}, "structure_relaxed_by_dft": {"cubic_cell_side_angstrom": 13.586, "positions_angstrom": {"As": [[1.562, 8.645, 12.249], [13.309, 1.687, 2.497], [6.207, 4.529, 11.419], [11.722, 10.473, 5.821], [9.946, 9.703, 2.835], [9.311, 4.077, 13.529], [7.963, 5.996, 3.447], [6.159, 9.488, 6.186]], "Ge": [[10.069, 7.553, 5.696], [6.386, 11.964, 6.06], [3.588, 7.535, 7.272], [2.779, 0.463, 1.433], [12.086, 2.871, 5.606], [11.445, 5.723, 11.89], [3.383, 5.505, 9.521], [11.528, 13.192, 11.776], [2.802, 10.391, 1.063], [4.979, 1.288, 4.492], [3.969, 7.968, 3.538]], "Se": [[3.794, 8.78, 13.208], [7.814, 3.083, 8.394], [0.174, 12.722, 7.717], [9.547, 0.089, 10.521], [13.045, 1.343, 11.212], [1.569, 0.357, 11.586], [0.234, 5.397, 11.785], [3.95, 5.342, 11.807], [8.774, 9.752, 13.044], [11.176, 4.384, 3.995], [7.44, 8.185, 0.447], [7.459, 10.287, 9.055], [5.132, 3.177, 5.954], [5.298, 6.187, 8.263], [11.537, 12.396, 7.268], [10.134, 3.849, 11.253], [11.107, 7.698, 3.567], [2.627, 1.842, 13.082], [5.964, 9.213, 3.752], [0.677, 13.137, 2.011], [11.018, 12.944, 0.542], [10.857, 9.609, 0.581], [4.556, 12.294, 10.235], [9.014, 3.79, 3.227], [2.084, 9.307, 3.045], [0.821, 10.662, 13.391], [4.626, 6.403, 1.83], [11.388, 11.459, 3.624], [5.764, 2.131, 7.992], [7.843, 13.07, 12.134], [2.318, 3.371, 9.036], [0.304, 4.15, 8.22], [11.71, 6.752, 7.214], [3.952, 9.831, 7.057], [6.781, 0.661, 3.083], [5.951, 0.569, 11.53], [7.544, 12.404, 8.145], [11.224, 2.427, 7.776], [12.124, 11.088, 10.694], [10.484, 7.589, 10.7], [3.394, 2.183, 2.978], [0.514, 4.125, 5.858], [10.964, 5.698, 0.615], [11.226, 1.595, 1.203], [10.058, 6.264, 8.822], [12.588, 0.797, 4.623], [9.135, 1.685, 6.953], [4.291, 12.225, 1.322], [7.34, 5.748, 13.297], [2.991, 6.577, 5.199], [8.125, 6.222, 5.842], [1.896, 7.245, 8.903], [5.785, 4.965, 3.301], [7.999, 12.822, 4.506], [0.664, 6.825, 0.004], [5.592, 10.372, 10.69], [9.467, 9.763, 6.311], [6.346, 2.894, 13.024], [4.267, 12.969, 5.684], [0.595, 11.351, 9.712]]}}, "run_times": ["a learned potential's quench at 0.5 K/ps in LAMMPS, 4 melts to a run, 4 runs (400 atoms): 5,245 to 5,410 s each on 4 vCPUs (AMD EPYC).", "a learned potential's quench of 6 small cells in LAMMPS (79 atoms): 236 s on 4 vCPUs (AMD EPYC).", "r²SCAN-D3 relaxation, 6 runs (79 to 80 atoms): 160 to 653 s each on 16 vCPUs (AMD EPYC).", "r²SCAN-D3 single point, 6 runs (79 to 80 atoms): 10 to 27 s each on 16 vCPUs (AMD EPYC, Intel Xeon).", "HSE06 single point, 6 runs (79 to 80 atoms): 29 to 38 s each on 16 vCPUs (AMD EPYC, Intel Xeon)."]}